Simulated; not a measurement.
{"formula": "Ce2At3Br3", "space_group": "P-6", "property": "band gap", "method": {"name": "HSE06, without phonons or spin–orbit coupling", "program": "dft", "known_error": "We have no test on such magnets, and in our tests on 44 magnetic insulators of 3d metals HSE06 missed the measured gap by 0.7 eV on average."}, "notes": ["Whether the gap is direct is judged in the zone of the magnetic cell, which is twice as large as the crystal's primitive cell and folds its bands.", "HSE06 with spin–orbit coupling isn't set up here for magnets.", "Spin–orbit coupling, which is left out, splits a partly filled f shell, and may change this gap markedly.", "The remaining notes are on the crystal's structure and ground state.", "Nearly all the compounds of At from which the hull is built are copies of like elements' compounds, so a missing competing phase is likelier than usual.", "r²SCAN leaves the 4f electron of trivalent Ce at the Fermi level, which can make an insulator a metal. A partly filled 4f shell has several states in r²SCAN, and a calculation can end in one that is up to 0.1 eV per atom above the lowest. Spin–orbit coupling, left out unless a result names it, is strong in At. In our r²SCAN tests it raised four astatides' formation energies by 0.2 eV per At atom, lowered KAtF₄'s by as much, and narrowed the astatides' gaps by up to 0.9 eV.", "r²SCAN+rVV10 can choose the wrong magnetic order, or give one to a crystal that really has none."], "caution": "The crystal's structure or ground state is in some doubt; see the notes after the results.", "values": {"band_gap_eV": 3.24, "gap_type": "direct", "least_direct_gap_eV": 3.24, "band_gap_with_spin_orbit_eV": null}, "structure": {"cell": {"a": 8.516, "c": 4.529}, "sites": [["Ce", "1a", 0, 0, 0], ["Ce", "1d", "1/3", "2/3", 0.5], ["At", "3j", 0.0143, 0.419, 0], ["Br", "3k", 0.2451, 0.2407, 0.5]], "relaxed_in": "r²SCAN+rVV10", "starting_structure": "a guess, made by putting other elements into another crystal's structure, with its cell estimated from like compounds, by learned potentials and a fit to DFT's volumes"}, "ground_state": {"method": "r²SCAN+rVV10", "program": "dft", "energy_above_hull_meV_per_atom": 12, "band_gap_eV": 1.02, "magnetic_order": "antiferromagnetic", "kind_of_order_is_decided_in_this_method": false}, "notes_on_the_results": {"notes": ["The remaining notes are on the crystal's structure and ground state.", "The magnetic order is undecided, since the states that were compared may fill their orbitals differently.", "Relaxing the crystal in its magnetic order failed or led to another order, so its structure is not its own minimum."]}, "run_times": {"this_property": ["HSE06 single point with band energies (16 atoms, 3×3×3 k-mesh, bands at 3 k-points, spin-polarised): 16 min on 32 vCPUs (Intel Xeon)."]}}